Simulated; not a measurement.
{"material": "R-3m Ba₃V₂O₈(0001) on P-3m1 CaI₂(0001)", "family": "junctions of semiconductors and insulators", "design": {"substrate": "CaI2", "film": "Ba3V2O8", "fit": 1}, "method": "One abrupt interface between two stoichiometric slabs in vacuum, at 0 K, with the film strained to the substrate. Indices are on the axes of each space group's standard setting. Each crystal was relaxed beforehand in r²SCAN+rVV10 in VASP. The learned potential PET-MAD ranked its faces and endings, and with D3 chose the arrangement, and but for magnetic metals and some other magnets set the film's thinning and inner displacements and each slab's far face, which DFT holds as they are. r²SCAN+rVV10 in our DFT code (PAW, 480 eV, dipole correction) relaxed up to 6 Å on each side of the interface, and the same atoms of each slab alone, for up to three pairs of endings. The values are those of the pair with the highest work of separation less the cost of its two cuts, which is the potential's less what the bare slabs gain in DFT. Band edges are those of the unstrained bulk crystals in HSE06, plus any spin–orbit shift from r²SCAN in VASP, lined up by the atoms' potentials in each slab's middle, and followed to the interface along any field there.", "check_against_measurements": {"summary": "The valence offsets were compared with published measurements on 103 pairs, whatever face was measured, and the conduction offsets on 40, many of them derived from measured gaps. They were 0.91 and 0.93 eV off (root mean square). Half of the valence offsets were within 0.38 eV, but 19 missed by over 1 eV, and the worst by 3.9 eV. Sorted afterwards, those with a face that is said to be made neutral by a partly filled plane, or with a warning of a field, did no better than predicting no change, and those with a gap of over 6 eV were about 1.2 eV off. The work and the dipole are unchecked. About a fifth of the library was added after this comparison: most of its magnets, ordered alloys and semimetals, every crystal of over 24 atoms, and those with Pr, Nd or a noble gas.", "properties": {"valence offset": {"bar": "missed, with a mean error in a change of 0.92 eV, against a bar of 0.35 and 1.76 for predicting no change", "least_change_taken_as_resolved": "0.95 eV"}, "conduction offset": {"bar": "missed, with a mean error in a change of 0.70 eV, against a bar of 0.35 and 1.42 for predicting no change", "least_change_taken_as_resolved": "0.95 eV"}}}, "known_limit": "Our DFT code often warns that a k-mesh, which is shifted off Γ, lacks the crystal's symmetry. For 107 bulk crystals with that warning, the HSE06 gaps were within 0.1 eV of VASP's. Its effect on the slabs is untested.", "warnings": ["Nothing tests how far the two crystals would react in time, or whether this interface could be grown. Other faces, endings or oxygen contents can give very different values."], "substrate": {"formula": "CaI2", "space_group": "P-3m1", "lattice_lengths_A": [4.473, 4.473, 6.988], "face": "(0001)", "cells_in_the_ending": 1, "outer_planes_before_relaxing": "I, Ca at 1.8 Å", "on_the_relaxed_bare_face": "each element's outermost atom lies at a depth of 0.0 Å for I and 1.8 Å for Ca", "hse06_gap_eV": 4.28, "r2scan_rvv10_gap_without_spin_orbit_coupling_eV": 3.91, "spin_orbit_coupling_included": true, "bare_ionisation_energy_eV": 6.77, "bare_electron_affinity_eV": 2.49}, "film": {"formula": "Ba3V2O8", "space_group": "R-3m", "lattice_lengths_A": [5.751, 5.751, 21.286], "face": "(0001)", "cells_in_the_ending": 1, "outer_planes_before_relaxing": "Ba, O₃ at 0.6 Å, V at 1.2 Å, BaO₂ at 2.7 Å", "on_the_relaxed_bare_face": "each element's outermost atom lies at a depth of 0.0 Å for Ba, 0.4 Å for O and 1.0 Å for V", "note": "The lattice lengths are the unstrained crystal's, and the bare levels the strained film's.", "hse06_gap_eV": 5.34, "r2scan_rvv10_gap_without_spin_orbit_coupling_eV": 4.16, "spin_orbit_coupling_included": true, "bare_ionisation_energy_eV": 5.54, "bare_electron_affinity_eV": 0.19}, "fit": "4 cells of Ba₃V₂O₈(0001) on 7 of CaI₂(0001), with [11-20] along [5-4-10], in 121.3 Å² and 219 atoms; the film is strained by +2.9% and +2.9% in the plane and −1.7% along its normal", "values": {"valence_offset_eV": 1.13, "conduction_offset_eV": 2.19, "work_of_separation_J_per_m2": 0.19, "shortest_distance_across_A": 3.67, "interface_dipole_eV": -0.1, "alignment": "staggered (type II), with the lower conduction edge in CaI₂ and the higher valence edge in Ba₃V₂O₈"}, "standard_errors": {}, "definitions": {"valence_offset_eV": "The film's valence edge less the substrate's.", "conduction_offset_eV": "The film's conduction edge less the substrate's.", "work_of_separation_J_per_m2": "The energy to part the interface into two relaxed slabs, with the film still strained.", "shortest_distance_across_A": "The shortest distance between an atom of the substrate and one of the film.", "interface_dipole_eV": "How far joining raises the film's levels against the substrate's, from where a common vacuum level puts them."}, "search": ["the learned potential PET-MAD, with D3's dispersion, relaxed 32 placings, and has a work of separation of 0.23 J/m² for this one", "CaI₂ ends, before relaxing and in one cell of its face, in I, Ca at 1.8 Å", "Ba₃V₂O₈ ends, before relaxing and in one cell of its face, in Ba, O₃ at 0.6 Å, V at 1.2 Å, BaO₂ at 2.7 Å"], "other_endings": [], "bonding": "shortest distance across 3.67 Å (Ba–I, the film's atom first); contacts within 1.17 times their covalent radii and 0.7 Å of both atoms' shortest: Ba–I 3.3 per nm² at 3.67–4.12 Å", "structure": {"cell_A": [[-2.236, 11.62, 0.0], [-8.945, -7.747, 0.0], [0.0, 0.0, 53.76]], "symbols": "I Ca I I Ca I I Ca I I Ca I I Ca I I Ca I I Ca I I Ca I I Ca I I Ca I I Ca I I Ca I I Ca I I Ca I I Ca I I Ca I I Ca I I Ca I I Ca I I Ca I I Ca I Ba O O O V O Ba O V O O O Ba Ba O O O V O Ba O V O O O Ba Ba O O O V O Ba O V O O O Ba Ba O O O V O Ba O V O O O Ba Ba O O O V O Ba O V O O O Ba Ba O O O V O Ba O V O O O Ba Ba O O O V O Ba O V O O O Ba Ba O O O V O Ba O V O O O Ba Ba O O O V O Ba O V O O O Ba Ba O O O V O Ba O V O O O Ba Ba O O O V O Ba O V O O O Ba Ba O O O V O Ba O V O O O Ba", "substrate_atoms": 63, "positions_from_the_learned_potential_A": [[-4.47, -2.58, 6.9], [-6.71, -3.88, 8.66], [-6.71, -1.29, 10.44], [-4.47, -2.58, 13.91], [-6.71, -3.87, 15.68], [-6.71, -1.29, 17.46], [-4.47, -2.65, 20.85], [-6.7, -3.93, 22.64], [-6.69, -1.3, 24.34], [-6.71, 1.29, 6.9], [-8.95, -0.0, 8.66], [-8.95, 2.58, 10.44], [-6.71, 1.29, 13.91], [-8.95, 0.0, 15.68], [-8.95, 2.58, 17.46], [-6.7, 1.25, 20.83], [-8.95, -0.06, 22.54], [-8.91, 2.51, 24.33], [-2.24, 1.29, 6.9], [-4.48, -0.0, 8.66], [-4.47, 2.58, 10.44], [-2.24, 1.29, 13.91], [-4.47, 0.0, 15.68], [-4.47, 2.58, 17.46], [-2.21, 1.26, 20.85], [-4.44, -0.05, 22.55], [-4.5, 2.54, 24.32], [-4.47, 5.16, 6.9], [-6.71, 3.87, 8.66], [-6.71, 6.46, 10.44], [-4.47, 5.16, 13.91], [-6.71, 3.87, 15.68], [-6.71, 6.46, 17.46], [-4.43, 5.14, 20.85], [-6.71, 3.86, 22.54], [-6.69, 6.4, 24.43], [-8.95, 5.16, 6.9], [-2.24, 11.62, 8.66], [-8.95, -5.16, 10.44], [-8.95, 5.16, 13.91], [0.0, 0.0, 15.68], [-8.95, -5.16, 17.46], [-8.97, 5.14, 20.85], [-2.25, 11.59, 22.63], [-8.94, -5.21, 24.46], [-8.95, -2.58, 6.9], [-2.24, 3.87, 8.66], [-2.24, 6.46, 10.44], [-8.95, -2.58, 13.91], [-2.24, 3.87, 15.68], [-2.24, 6.46, 17.46], [-8.93, -2.65, 20.85], [-2.21, 3.84, 22.62], [-2.22, 6.42, 24.42], [-2.24, 9.04, 6.9], [-4.48, 7.74, 8.66], [-2.24, -1.29, 10.44], [-2.24, 9.04, 13.91], [-4.47, 7.75, 15.68], [-2.24, -1.29, 17.46], [-2.25, 9.02, 20.86], [-4.47, 7.71, 22.61], [-2.25, -1.33, 24.43], [-2.34, 5.11, 46.86], [-1.72, 2.49, 46.37], [-8.27, -3.8, 46.39], [-8.21, -6.6, 46.42], [-9.04, -5.23, 45.83], [-5.67, -4.59, 44.42], [-7.95, -1.98, 44.37], [-9.0, -5.26, 44.13], [-1.21, -0.7, 42.72], [-9.66, -2.4, 42.18], [-7.41, -0.29, 42.19], [-6.7, -3.3, 42.19], [-9.04, -5.22, 41.6], [-7.92, -1.99, 40.04], [-7.3, -4.82, 39.45], [-0.61, 0.82, 39.45], [-1.32, 3.83, 39.45], [-1.21, -0.7, 38.89], [-7.92, -2.0, 37.46], [-9.04, -5.22, 37.33], [-2.33, 5.11, 37.19], [-7.92, -1.99, 35.77], [-6.31, -1.75, 35.21], [-8.52, -3.51, 35.21], [-8.94, -0.71, 35.21], [-5.68, -4.58, 34.62], [-9.04, -5.22, 33.06], [-9.54, -2.24, 32.47], [-7.32, -0.47, 32.47], [-6.91, -3.27, 32.47], [-7.92, -1.99, 31.93], [-9.25, -5.02, 30.57], [-5.62, -4.35, 30.27], [-7.95, -2.06, 30.24], [-9.05, -5.19, 28.89], [-7.42, -5.09, 28.41], [-0.73, 1.04, 28.37], [-1.01, 3.81, 28.15], [-8.05, -1.99, 27.77], [-1.22, -0.7, 46.86], [-2.84, 8.3, 46.37], [-9.39, 2.01, 46.39], [-9.32, -0.79, 46.42], [-10.16, 0.58, 45.83], [-6.79, 1.22, 44.42], [-9.07, 3.83, 44.37], [-10.11, 0.55, 44.13], [-2.33, 5.11, 42.72], [-10.78, 3.41, 42.18], [-8.52, 5.52, 42.19], [-7.82, 2.51, 42.19], [-10.16, 0.59, 41.6], [-9.04, 3.82, 40.04], [-8.42, 0.99, 39.45], [-1.73, 6.63, 39.45], [-2.43, 9.64, 39.45], [-2.33, 5.11, 38.89], [-9.04, 3.81, 37.46], [-10.16, 0.59, 37.33], [-1.21, -0.7, 37.19], [-9.04, 3.82, 35.77], [-7.42, 4.06, 35.21], [-9.64, 2.3, 35.21], [-7.82, -6.52, 35.21], [-6.8, 1.23, 34.62], [-10.16, 0.59, 33.06], [-10.66, 3.57, 32.47], [-8.44, 5.34, 32.47], [-8.02, 2.54, 32.47], [-9.04, 3.82, 31.93], [-10.34, 0.79, 30.55], [-6.72, 1.41, 30.26], [-9.07, 3.78, 30.24], [-10.15, 0.6, 28.87], [-8.5, 0.58, 28.41], [-1.9, 6.86, 28.36], [-2.04, 9.64, 28.13], [-9.14, 3.93, 27.78], [-5.69, -4.57, 46.86], [-7.31, 4.42, 46.37], [-4.92, 5.88, 46.39], [-4.85, 3.08, 46.42], [-5.68, 4.46, 45.83], [-2.31, 5.1, 44.42], [-4.6, 7.71, 44.37], [-5.64, 4.43, 44.13], [-6.8, 1.23, 42.72], [-6.31, 7.29, 42.18], [-4.05, 9.4, 42.19], [-3.35, 6.39, 42.19], [-5.68, 4.46, 41.6], [-4.57, 7.69, 40.04], [-3.95, 4.86, 39.45], [-6.21, 2.76, 39.45], [-6.91, 5.76, 39.45], [-6.8, 1.23, 38.89], [-4.57, 7.69, 37.46], [-5.69, 4.46, 37.33], [-5.68, -4.57, 37.19], [-4.57, 7.69, 35.77], [-2.95, 7.93, 35.21], [-5.17, 6.17, 35.21], [-3.35, -2.65, 35.21], [-2.33, 5.11, 34.62], [-5.69, 4.46, 33.06], [-6.18, 7.45, 32.47], [-3.97, 9.21, 32.47], [-3.55, 6.41, 32.47], [-4.57, 7.69, 31.93], [-5.67, 4.27, 30.52], [-2.31, 4.97, 30.3], [-4.58, 7.72, 30.24], [-5.7, 4.49, 28.82], [-4.08, 4.47, 28.23], [-6.59, 3.19, 28.16], [-6.43, 5.97, 28.38], [-4.45, 7.67, 27.76], [-6.81, 1.24, 46.86], [-6.19, -1.39, 46.37], [-3.8, 0.07, 46.39], [-3.73, -2.73, 46.42], [-4.57, -1.35, 45.83], [-1.2, -0.71, 44.42], [-3.48, 1.9, 44.37], [-4.52, -1.38, 44.13], [-5.69, -4.58, 42.72], [-5.19, 1.48, 42.18], [-2.93, 3.59, 42.19], [-2.23, 0.58, 42.19], [-4.57, -1.35, 41.6], [-3.45, 1.88, 40.04], [-2.83, -0.95, 39.45], [-5.09, -3.05, 39.45], [-5.79, -0.05, 39.45], [-5.69, -4.58, 38.89], [-3.45, 1.88, 37.46], [-4.57, -1.35, 37.33], [-6.8, 1.24, 37.19], [-3.45, 1.88, 35.77], [-1.83, 2.12, 35.21], [-4.05, 0.36, 35.21], [-4.47, 3.16, 35.21], [-1.21, -0.7, 34.62], [-4.57, -1.35, 33.06], [-5.07, 1.64, 32.47], [-2.85, 3.4, 32.47], [-2.43, 0.6, 32.47], [-3.45, 1.88, 31.93], [-4.65, -1.52, 30.51], [-1.13, -0.85, 30.29], [-3.46, 1.91, 30.24], [-4.57, -1.32, 28.81], [-2.93, -1.37, 28.3], [-5.45, -2.61, 28.12], [-5.25, 0.18, 28.34], [-3.3, 1.88, 27.77]], "relaxed_positions_A": [[-4.47, -2.58, 6.9], [-6.71, -3.88, 8.66], [-6.71, -1.29, 10.44], [-4.47, -2.58, 13.91], [-6.71, -3.87, 15.68], [-6.71, -1.29, 17.46], [-4.47, -2.64, 20.93], [-6.7, -3.92, 22.74], [-6.68, -1.29, 24.41], [-6.71, 1.29, 6.9], [-8.95, -0.0, 8.66], [-8.95, 2.58, 10.44], [-6.71, 1.29, 13.91], [-8.95, 0.0, 15.68], [-8.95, 2.58, 17.46], [-6.7, 1.26, 20.89], [-8.96, -0.06, 22.64], [-8.92, 2.51, 24.4], [-2.24, 1.29, 6.9], [-4.48, -0.0, 8.66], [-4.47, 2.58, 10.44], [-2.24, 1.29, 13.91], [-4.47, 0.0, 15.68], [-4.47, 2.58, 17.46], [-2.21, 1.28, 20.92], [-4.44, -0.04, 22.65], [-4.52, 2.57, 24.39], [-4.47, 5.16, 6.9], [-6.71, 3.87, 8.66], [-6.71, 6.46, 10.44], [-4.47, 5.16, 13.91], [-6.71, 3.87, 15.68], [-6.71, 6.46, 17.46], [-4.44, 5.16, 20.93], [-6.72, 3.88, 22.64], [-6.71, 6.4, 24.52], [-8.95, 5.16, 6.9], [-2.24, 11.62, 8.66], [-8.95, -5.16, 10.44], [-8.95, 5.16, 13.91], [0.0, 0.0, 15.68], [-8.95, -5.16, 17.46], [-8.98, 5.15, 20.92], [-2.26, 11.59, 22.73], [-8.94, -5.2, 24.54], [-8.95, -2.58, 6.9], [-2.24, 3.87, 8.66], [-2.24, 6.46, 10.44], [-8.95, -2.58, 13.91], [-2.24, 3.87, 15.68], [-2.24, 6.46, 17.46], [-8.93, -2.65, 20.92], [-2.21, 3.86, 22.73], [-2.21, 6.43, 24.52], [-2.24, 9.04, 6.9], [-4.48, 7.74, 8.66], [-2.24, -1.29, 10.44], [-2.24, 9.04, 13.91], [-4.47, 7.75, 15.68], [-2.24, -1.29, 17.46], [-2.26, 9.02, 20.93], [-4.47, 7.72, 22.74], [-2.25, -1.31, 24.52], [-2.34, 5.12, 46.83], [-1.72, 2.5, 46.34], [-8.27, -3.79, 46.36], [-8.21, -6.59, 46.39], [-9.04, -5.22, 45.8], [-5.67, -4.58, 44.39], [-7.95, -1.97, 44.34], [-9.0, -5.25, 44.1], [-1.21, -0.69, 42.69], [-9.66, -2.39, 42.15], [-7.41, -0.28, 42.15], [-6.7, -3.29, 42.16], [-9.04, -5.21, 41.57], [-7.92, -1.98, 40.01], [-7.3, -4.81, 39.42], [-0.62, 0.83, 39.42], [-1.32, 3.84, 39.42], [-1.21, -0.69, 38.86], [-7.92, -1.99, 37.43], [-9.04, -5.21, 37.3], [-2.33, 5.12, 37.16], [-7.92, -1.99, 35.74], [-6.31, -1.74, 35.18], [-8.52, -3.51, 35.18], [-8.94, -0.7, 35.18], [-5.69, -4.57, 34.59], [-9.04, -5.21, 33.03], [-9.54, -2.23, 32.44], [-7.32, -0.46, 32.44], [-6.91, -3.26, 32.44], [-7.92, -1.98, 31.9], [-9.17, -5.04, 30.5], [-5.65, -4.36, 30.25], [-7.92, -2.03, 30.2], [-9.05, -5.2, 28.82], [-7.43, -5.05, 28.29], [-0.71, 1.03, 28.3], [-1.06, 3.79, 28.11], [-8.06, -2.0, 27.77], [-1.22, -0.69, 46.83], [-2.84, 8.31, 46.34], [-9.39, 2.02, 46.36], [-9.32, -0.78, 46.39], [-10.16, 0.59, 45.8], [-6.79, 1.23, 44.39], [-9.07, 3.84, 44.34], [-10.11, 0.56, 44.1], [-2.33, 5.12, 42.69], [-10.78, 3.42, 42.15], [-8.52, 5.53, 42.15], [-7.82, 2.52, 42.16], [-10.16, 0.6, 41.57], [-9.04, 3.83, 40.01], [-8.42, 1.0, 39.42], [-1.73, 6.64, 39.42], [-2.43, 9.65, 39.42], [-2.33, 5.12, 38.86], [-9.04, 3.82, 37.43], [-10.16, 0.6, 37.3], [-1.21, -0.69, 37.16], [-9.04, 3.82, 35.74], [-7.43, 4.07, 35.18], [-9.64, 2.3, 35.18], [-7.82, -6.52, 35.18], [-6.8, 1.24, 34.59], [-10.16, 0.6, 33.03], [-10.66, 3.58, 32.44], [-8.44, 5.35, 32.44], [-8.02, 2.55, 32.44], [-9.04, 3.83, 31.91], [-10.28, 0.81, 30.48], [-6.77, 1.39, 30.24], [-9.06, 3.8, 30.2], [-10.15, 0.6, 28.79], [-8.52, 0.62, 28.29], [-1.9, 6.85, 28.31], [-2.08, 9.63, 28.06], [-9.12, 3.94, 27.78], [-5.69, -4.56, 46.83], [-7.31, 4.43, 46.34], [-4.92, 5.89, 46.36], [-4.85, 3.09, 46.39], [-5.69, 4.47, 45.8], [-2.31, 5.11, 44.39], [-4.6, 7.72, 44.34], [-5.64, 4.43, 44.1], [-6.81, 1.24, 42.69], [-6.31, 7.29, 42.15], [-4.05, 9.41, 42.15], [-3.35, 6.4, 42.16], [-5.69, 4.47, 41.57], [-4.57, 7.7, 40.01], [-3.95, 4.87, 39.42], [-6.21, 2.76, 39.42], [-6.91, 5.77, 39.42], [-6.8, 1.24, 38.86], [-4.57, 7.7, 37.43], [-5.69, 4.47, 37.3], [-5.68, -4.57, 37.16], [-4.57, 7.7, 35.74], [-2.95, 7.94, 35.18], [-5.17, 6.18, 35.18], [-3.35, -2.64, 35.18], [-2.33, 5.12, 34.59], [-5.69, 4.47, 33.03], [-6.18, 7.46, 32.44], [-3.97, 9.22, 32.44], [-3.55, 6.42, 32.44], [-4.57, 7.7, 31.9], [-5.64, 4.3, 30.46], [-2.36, 4.98, 30.28], [-4.56, 7.72, 30.2], [-5.7, 4.48, 28.76], [-4.1, 4.51, 28.15], [-6.57, 3.15, 28.12], [-6.49, 5.94, 28.32], [-4.48, 7.67, 27.75], [-6.81, 1.25, 46.83], [-6.19, -1.38, 46.34], [-3.8, 0.08, 46.36], [-3.73, -2.72, 46.39], [-4.57, -1.34, 45.8], [-1.2, -0.7, 44.39], [-3.48, 1.91, 44.34], [-4.52, -1.38, 44.1], [-5.69, -4.57, 42.69], [-5.19, 1.48, 42.15], [-2.93, 3.6, 42.15], [-2.23, 0.59, 42.16], [-4.57, -1.34, 41.57], [-3.45, 1.89, 40.01], [-2.83, -0.94, 39.42], [-5.09, -3.05, 39.42], [-5.79, -0.04, 39.42], [-5.69, -4.57, 38.86], [-3.45, 1.89, 37.43], [-4.57, -1.34, 37.3], [-6.8, 1.24, 37.16], [-3.45, 1.89, 35.74], [-1.83, 2.13, 35.18], [-4.05, 0.37, 35.18], [-4.47, 3.17, 35.18], [-1.21, -0.69, 34.59], [-4.57, -1.34, 33.03], [-5.07, 1.65, 32.44], [-2.85, 3.41, 32.44], [-2.43, 0.61, 32.44], [-3.45, 1.89, 31.91], [-4.62, -1.54, 30.45], [-1.14, -0.85, 30.27], [-3.44, 1.93, 30.21], [-4.58, -1.33, 28.76], [-2.94, -1.32, 28.23], [-5.42, -2.65, 28.06], [-5.3, 0.15, 28.3], [-3.31, 1.84, 27.78]], "largest_force_eV_per_A": 0.047}, "run_times": ["structure search with the learned potential PET-MAD and D3 (219 atoms): 563 s on 16 vCPUs (AMD EPYC).", "r²SCAN+rVV10 potentials and edges of a bulk crystal in our DFT code, 2 runs (3 to 13 atoms): 3 to 6 s each on 16 vCPUs (AMD EPYC).", "HSE06 band edges of a bulk crystal in our DFT code, 2 runs (3 to 13 atoms): 5 to 21 s each on 16 vCPUs (AMD EPYC).", "r²SCAN+rVV10 relaxation of a slab in our DFT code, 3 runs (63 to 219 atoms): 46 to 2,367 s each on 16 vCPUs (AMD EPYC).", "r²SCAN+rVV10 single point of a slab in our DFT code, 3 runs (63 to 219 atoms): 15 to 1,452 s each on 16 vCPUs (AMD EPYC, Intel Xeon)."]}